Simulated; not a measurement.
{"formula": "La2Te5O13", "space_group": "P-1", "property": "effective masses", "method": {"name": "r²SCAN+rVV10 without spin–orbit coupling or phonons, as the bare bands' conductivity masses, averaged over each edge's carriers at 300 K", "program": "The DFT code and BoltzTraP2 26.3.1", "known_error": "We have no test on bands as narrow as its holes', whose masses depend strongly on the functional, and whose real carriers often hop as small polarons, while in our tests the electrons' masses of 12 semiconductors were 8% off HSE06's."}, "notes": ["A carrier's mass is the harmonic mean over directions.", "The distance to the next band is the least at one k-point, among the states within 0.1 eV of the edge.", "Spin–orbit coupling on its heavy atoms can change the masses markedly.", "Coordinates of k are in the reciprocal axes of the conventional cell.", "The remaining notes are on the crystal's structure and ground state.", "The gap in r²SCAN+rVV10 is typically 20 to 30% too narrow, by our tests."], "values": {"electron_mass_mₑ": 2.1, "electron_masses_by_direction_mₑ": {"at 24° from [10−1]": 1.3, "at 4° from [101]": 2.0, "at 4° from the normal to the ac plane": 4.9}, "electron_mass_within_layers_mₑ": 2.3, "electron_density_of_states_mass_mₑ": 2.9, "effective_density_of_conduction_states_at_300_K_per_cm3": 1.3e+20, "conduction_bottom_at": "near k = (0.42, 0.2, −0.1)", "distance_to_the_next_conduction_band_eV": 0.14, "hole_mass_mₑ": 3.5, "hole_masses_by_direction_mₑ": {"at 20° from [111]": 2.3, "at 10° from [01−1]": 3.7, "at 16° from [1−1−1]": 6.8}, "hole_mass_within_layers_mₑ": 3.4, "hole_density_of_states_mass_mₑ": 4.4, "effective_density_of_valence_states_at_300_K_per_cm3": 2.3e+20, "valence_top_at": "near k = (0.35, −0.02, 0.23)", "distance_to_the_next_valence_band_eV": 0.06}, "structure": {"cell": {"a": 7.285, "b": 8.778, "c": 10.681, "alpha": 89.38, "beta": 86.69, "gamma": 74.93}, "sites": [["La", "2i", 0.0129, 0.2574, 0.2591], ["La", "2i", 0.4472, 0.4778, 0.3206], ["Te", "2i", 0.1127, 0.3489, 0.6091], ["Te", "2i", 0.1412, 0.7992, 0.1327], ["Te", "2i", 0.2959, 0.3789, 0.9798], ["Te", "2i", 0.2879, 0.8862, 0.474], ["Te", "2i", 0.4179, 0.9056, 0.8054], ["O", "2i", 0.0283, 0.0083, 0.1755], ["O", "2i", 0.0774, 0.3319, 0.0504], ["O", "2i", 0.0572, 0.2808, 0.7794], ["O", "2i", 0.0692, 0.823, 0.527], ["O", "2i", 0.1176, 0.4897, 0.394], ["O", "2i", 0.2316, 0.4895, 0.679], ["O", "2i", 0.3069, 0.7561, 0.264], ["O", "2i", 0.3096, 0.7353, 0.7941], ["O", "2i", 0.3347, 0.5072, 0.1093], ["O", "2i", 0.3305, 0.9814, 0.629], ["O", "2i", 0.35, 0.2072, 0.2719], ["O", "2i", 0.4592, 0.6861, 0.4927], ["O", "2i", 0.4799, 0.1886, 0.017]], "relaxed_in": "r²SCAN+rVV10", "starting_structure": "a guess, made by putting other elements into another crystal's structure, and relaxing or resizing it with learned potentials"}, "ground_state": {"method": "r²SCAN+rVV10", "program": "dft", "energy_above_hull_meV_per_atom": 15, "magnetic_order": "none"}, "run_times": {"this_property": ["r²SCAN+rVV10 single point with band energies, 6 runs (40 atoms, 18 k-points): from 9 s (bands at 1 k-point) to 2.5 min (bands at 320 k-points) on 16 vCPUs (AMD EPYC), summing to 8.8 min.", "BoltzTraP2, band interpolation and Boltzmann transport (40 atoms, 8 bands, 539 irreducible k-points): 5 s on 4 vCPUs (AMD EPYC).", "Together these used 2.4 vCPU-hours."]}}